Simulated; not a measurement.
{"material": "Pmmn Cu₃Sn(100) on P4₁2₁2 SiO₂(101)", "family": "metals on semiconductors and insulators", "design": {"substrate": "SiO2 P4_12_12", "film": "Cu3Sn", "fit": 1}, "method": "One abrupt interface between two stoichiometric slabs in vacuum, at 0 K, with the film strained to the substrate. Indices are on the axes of each space group's standard setting. Each crystal was relaxed beforehand in r²SCAN+rVV10 in VASP. The learned potential PET-MAD ranked its faces and endings, and with D3 chose the arrangement, and but for magnetic metals and some other magnets set the film's thinning and inner displacements and each slab's far face, which DFT holds as they are. r²SCAN+rVV10 in our DFT code (PAW, 480 eV, dipole correction) relaxed up to 6 Å on each side of the interface, and the same atoms of each slab alone, for up to three pairs of endings. The values are those of the pair with the highest work of separation less the cost of its two cuts, which is the potential's less what the bare slabs gain in DFT. That pair's bare substrate is then looked up in a table, made once beforehand, of the slabs that this library's calculations relaxed for the same cut of that face. The lowest in the same cell and on the same k-mesh is taken, unless one on another mesh, or in a smaller cell that tiles this one, is clearly lower. Any with more paired anions is passed over. The table's slab is run as it stands, in this cell and on this k-mesh, and here it's 0.41 J/m² lower than the search's own. So the work of separation, the substrate's bare levels and the dipole are that slab's. The bare film is the search's own, and may not be its lowest. The field that carries the joined cell's band edges to the interface is still fitted with the search's own slab. Band edges are those of the unstrained bulk crystals in HSE06, plus any spin–orbit shift, lined up by the atoms' potentials in each slab's middle, and followed to the interface along any field there.", "check_against_measurements": {"summary": "The barriers were compared with published measurements on 249 pairs, whatever face was measured and with a pair's two barriers related by its measured gap, and were 0.45 eV off for electrons and 0.53 for holes (root mean square), with the largest misses on wide gaps. Their differences between two substrates under one metal beat predicting none, though for electrons only narrowly without the gaps of over 5 eV, but those between two metals on one substrate didn't: they were 0.44 eV off against 0.38, though 70% of those measured at 0.2 eV or more had the right sign. The works were compared with those of 62 pairs, mostly from liquid drops on ceramics or glass and then raised by 28% (the median by which the solid metals' calculated surface energies exceed their liquids' measured surface tensions), and were 0.76 J/m² too high on average, most of all on nitrides, SiC and diamond, and their differences were worse than predicting none (1.04 against 0.54 J/m²). The dipole is unchecked. Where two metals' barriers were calculated to differ by 0.65 eV or more, the measured difference was typically a third of that, so a ranking of metals is the calculation's, and may not hold in real contacts. The 25 electron barriers that were calculated at 0.6 eV or less, with 1.5 eV or more for holes, were 0.5 eV too low on average. About a fifth of the library was added after this comparison: most of its magnets, ordered alloys and semimetals, every crystal of over 24 atoms, and those with Pr, Nd or a noble gas. Eleven electron barriers with those metals, seven of them Cr's, were then 0.77 eV off, or 0.43 without Cr on BN, which was 2.2 eV too low. Three more were stopped unfinished.", "properties": {"electron barrier": {"bar": "missed, with an error in a change of substrate of 0.63 eV, against a bar of 0.40 and 1.31 for predicting no change", "least_change_taken_as_resolved": "0.65 eV"}, "hole barrier": {"bar": "missed, with an error in a change of substrate of 0.80 eV, against a bar of 0.40 and 1.71 for predicting no change", "least_change_taken_as_resolved": "0.8 eV"}}, "failed": {"a barrier's change between two metals on one substrate": "an error of 0.44 eV, against a bar of 0.40 and 0.38 for predicting no change", "work of separation": "an error in a change of 1.04 J/m², against a bar of 0.45 and 0.54 for predicting no change"}}, "known_limit": "Against measurements of liquid metals on crystals with a gap, this method's works of separation did worse than predicting no change. They are those of ideal, clean faces, and can be many times the measured ones, above all on diamond, SiC and nitrides.", "warnings": ["Nothing tests how far the two crystals would react in time, or whether this interface could be grown. Other faces, endings or oxygen contents can give very different values."], "caution": "Some of these results are doubtful; see the notes after them.", "substrate": {"formula": "SiO2", "space_group": "P4_12_12", "lattice_lengths_A": [4.954, 4.954, 6.855], "face": "(101)", "cells_in_the_ending": 1, "outer_planes_before_relaxing": "O, SiO at 1.5 Å, SiO₂ at 2.0 Å, SiO₂ at 2.5 Å", "on_the_relaxed_bare_face": "each element's outermost atom lies at a depth of 0.0 Å for O and 0.7 Å for Si", "hse06_gap_eV": 7.56, "r2scan_rvv10_gap_without_spin_orbit_coupling_eV": 6.27, "spin_orbit_coupling_included": false, "bare_ionisation_energy_eV": 8.78, "bare_electron_affinity_eV": 1.22}, "film": {"formula": "Cu3Sn", "space_group": "Pmmn", "lattice_lengths_A": [4.282, 5.459, 4.757], "face": "(100)", "cells_in_the_ending": 1, "outer_planes_before_relaxing": "Cu₃Sn, Cu₃Sn at 2.1 Å", "on_the_relaxed_bare_face": "each element's outermost atom lies at a depth of 0.0 Å for Sn and 0.3 Å for Cu", "note": "The lattice lengths are the unstrained crystal's, and the bare levels the strained film's.", "bare_work_function_eV": 4.71}, "fit": "3 cells of Cu₃Sn(100) on 2 of SiO₂(101), with [001] along [010], in 83.8 Å² and 192 atoms; the film is strained by +4.1% and +3.3% in the plane and −3.1% along its normal", "values": {"electron_barrier_eV": 3.15, "hole_barrier_eV": 4.41, "work_of_separation_J_per_m2": 1.4, "shortest_distance_across_A": 2.03, "interface_dipole_eV": 0.34}, "standard_errors": {"electron_barrier_eV": 0.07, "hole_barrier_eV": 0.07, "interface_dipole_eV": 0.07}, "definitions": {"electron_barrier_eV": "The substrate's conduction edge less the Fermi level.", "hole_barrier_eV": "The Fermi level less the substrate's valence edge.", "work_of_separation_J_per_m2": "The energy to part the interface into two relaxed slabs, with the film still strained.", "shortest_distance_across_A": "The shortest distance between an atom of the substrate and one of the film.", "interface_dipole_eV": "How far joining raises the film's levels against the substrate's, from where a common vacuum level puts them.", "standard_errors": "Rough allowances for tied endings, a field in a slab, charge in r²SCAN's bands or a semimetal's gap on the k-mesh. They aren't statistical, and leave out the method's own error."}, "search": ["the learned potential PET-MAD, with D3's dispersion, relaxed 32 placings, and has a work of separation of 1.89 J/m² for this one, against its own bare slabs", "SiO₂ ends, before relaxing and in one cell of its face, in O, SiO at 1.5 Å, SiO₂ at 2.0 Å, SiO₂ at 2.5 Å", "Cu₃Sn ends, before relaxing and in one cell of its face, in Cu₃Sn, Cu₃Sn at 2.1 Å"], "other_endings": [], "bonding": "shortest distance across 2.03 Å (Cu–O, the film's atom first); contacts within 1.17 times their covalent radii and 0.7 Å of both atoms' shortest: Cu–O 6.0 per nm² at 2.03–2.13 Å, Cu–Si 1.2 per nm² at 2.36 Å, Sn–Si 1.2 per nm² at 2.64 Å", "structure": {"cell_A": [[4.954, 0.0, 0.0], [0.0, 16.915, 0.0], [0.0, 0.0, 44.8]], "symbols": "O Si O O Si O O Si O O Si O O Si O O Si O O Si O O Si O O Si O O Si O O Si O O Si O O Si O O Si O O Si O O Si O O Si O O Si O O Si O O Si O O Si O O Si O O Si O O Si O O Si O O Si O O Si O O Si O O Si O O Si O O Si O O Si O O Si O O Si O O Si O O Si O O Si O O Si O O Si O O Si O Cu Cu Cu Sn Cu Cu Cu Sn Cu Cu Cu Sn Cu Cu Cu Sn Cu Cu Cu Sn Cu Cu Cu Sn Cu Cu Cu Sn Cu Cu Cu Sn Cu Cu Cu Sn Cu Cu Cu Sn Cu Cu Cu Sn Cu Cu Cu Sn Cu Cu Cu Sn Cu Cu Cu Sn Cu Cu Cu Sn Cu Cu Cu Sn Cu Cu Cu Sn Cu Cu Cu Sn", "substrate_atoms": 120, "positions_from_the_learned_potential_A": [[3.91, 5.02, 6.51], [4.21, 5.91, 7.73], [3.92, 7.58, 7.67], [0.82, 5.94, 8.27], [1.11, 2.04, 8.59], [4.56, 1.63, 8.48], [2.12, 0.86, 8.48], [3.64, 0.25, 8.72], [3.33, 5.47, 9.09], [1.57, 3.47, 8.93], [1.78, 5.12, 9.22], [3.79, 8.3, 10.26], [1.32, 5.32, 10.75], [3.99, 0.32, 11.8], [3.65, 1.9, 11.8], [0.57, 0.08, 12.23], [0.96, 4.87, 12.24], [4.38, 4.38, 12.33], [1.91, 3.65, 12.7], [3.44, 3.16, 12.8], [3.05, 7.95, 12.81], [1.17, 6.13, 13.22], [1.51, 7.71, 13.24], [3.78, 2.69, 14.3], [1.3, 8.24, 14.75], [3.99, 3.22, 15.81], [3.65, 4.8, 15.83], [0.57, 2.98, 16.24], [0.96, 7.77, 16.25], [4.38, 7.28, 16.35], [1.91, 6.55, 16.72], [3.44, 6.06, 16.81], [3.05, 2.39, 16.82], [1.17, 0.57, 17.23], [1.51, 2.15, 17.26], [3.78, 5.59, 18.32], [1.3, 2.69, 18.76], [3.99, 6.12, 19.82], [3.65, 7.7, 19.85], [0.57, 5.88, 20.26], [0.96, 2.21, 20.27], [4.38, 1.73, 20.36], [1.91, 0.99, 20.73], [3.44, 0.5, 20.83], [3.05, 5.29, 20.84], [1.17, 3.47, 21.26], [1.51, 5.04, 21.26], [3.75, 0.07, 22.35], [1.33, 5.55, 22.78], [4.1, 0.58, 23.83], [3.83, 2.17, 23.97], [0.71, 0.29, 24.11], [1.05, 5.08, 24.29], [4.45, 4.65, 24.47], [1.98, 3.84, 24.77], [3.54, 3.41, 24.97], [3.23, 8.12, 24.85], [1.33, 6.34, 25.25], [1.66, 7.93, 25.17], [1.24, 0.03, 26.71], [3.91, 13.48, 6.51], [4.21, 14.37, 7.73], [3.92, 16.04, 7.67], [0.82, 14.4, 8.27], [1.11, 10.5, 8.59], [4.56, 10.09, 8.48], [2.12, 9.31, 8.48], [3.64, 8.71, 8.72], [3.33, 13.92, 9.09], [1.57, 11.93, 8.93], [1.78, 13.58, 9.22], [3.79, 16.76, 10.26], [1.32, 13.77, 10.75], [3.99, 8.78, 11.8], [3.65, 10.36, 11.8], [0.57, 8.53, 12.23], [0.96, 13.33, 12.24], [4.38, 12.84, 12.33], [1.91, 12.1, 12.7], [3.44, 11.62, 12.8], [3.05, 16.41, 12.81], [1.17, 14.59, 13.22], [1.51, 16.17, 13.24], [3.78, 11.14, 14.3], [1.3, 16.7, 14.75], [3.99, 11.68, 15.81], [3.65, 13.25, 15.83], [0.57, 11.44, 16.24], [0.96, 16.23, 16.25], [4.38, 15.74, 16.35], [1.91, 15.0, 16.72], [3.44, 14.52, 16.81], [3.05, 10.85, 16.82], [1.17, 9.03, 17.23], [1.51, 10.61, 17.26], [3.78, 14.05, 18.32], [1.3, 11.14, 18.76], [3.99, 14.58, 19.82], [3.65, 16.16, 19.85], [0.57, 14.34, 20.26], [0.96, 10.67, 20.27], [4.38, 10.18, 20.36], [1.91, 9.45, 20.73], [3.44, 8.96, 20.83], [3.05, 13.75, 20.84], [1.17, 11.93, 21.25], [1.51, 13.5, 21.27], [3.77, 8.56, 22.35], [1.34, 13.96, 22.81], [4.13, 9.03, 23.84], [3.84, 10.57, 24.15], [0.74, 8.69, 24.08], [1.1, 13.51, 24.34], [4.53, 13.04, 24.58], [2.07, 12.33, 24.89], [3.6, 11.82, 25.19], [3.19, 16.71, 24.91], [1.35, 14.85, 25.22], [1.61, 16.44, 25.22], [1.32, 8.47, 26.66], [2.15, 2.85, 37.94], [0.12, 1.29, 37.98], [0.12, 15.68, 37.98], [2.57, 0.03, 38.29], [4.23, 0.03, 35.96], [1.64, 1.36, 35.98], [1.64, 15.6, 35.98], [4.11, 2.85, 36.05], [2.26, 2.85, 33.97], [0.09, 1.39, 33.95], [0.09, 15.57, 33.95], [2.55, 0.02, 33.88], [4.37, 0.03, 31.85], [1.61, 1.43, 31.83], [1.61, 15.49, 31.87], [4.08, 2.8, 31.9], [2.39, 2.83, 29.8], [0.09, 1.48, 29.77], [0.09, 15.5, 29.84], [2.58, 16.9, 29.74], [4.45, 0.0, 27.85], [1.64, 1.71, 27.77], [1.57, 15.17, 27.81], [4.07, 2.97, 27.51], [2.15, 14.12, 37.94], [0.12, 12.57, 37.98], [0.12, 10.04, 37.98], [2.57, 11.31, 38.29], [4.23, 11.3, 35.96], [1.64, 12.64, 35.98], [1.64, 9.97, 35.98], [4.11, 14.12, 36.05], [2.26, 14.12, 33.97], [0.09, 12.67, 33.95], [0.09, 9.94, 33.95], [2.55, 11.3, 33.88], [4.4, 11.31, 31.9], [1.57, 12.77, 31.87], [1.57, 9.88, 31.88], [4.08, 14.14, 31.9], [2.29, 14.06, 29.85], [0.01, 12.71, 29.82], [0.14, 10.12, 29.72], [2.62, 11.32, 29.85], [4.12, 11.31, 27.47], [1.5, 12.63, 27.82], [1.82, 10.11, 27.72], [4.03, 14.04, 27.68], [2.15, 8.49, 37.94], [0.12, 6.93, 37.98], [0.12, 4.4, 37.98], [2.57, 5.67, 38.29], [4.23, 5.67, 35.96], [1.64, 7.0, 35.98], [1.64, 4.33, 35.98], [4.11, 8.48, 36.05], [2.26, 8.48, 33.97], [0.09, 7.03, 33.95], [0.09, 4.3, 33.95], [2.55, 5.66, 33.88], [4.46, 5.65, 31.89], [1.57, 7.2, 31.94], [1.56, 4.08, 31.87], [4.08, 8.53, 31.83], [2.13, 8.52, 29.88], [0.1, 7.02, 29.87], [0.03, 4.22, 29.83], [2.54, 5.66, 29.99], [4.23, 5.71, 27.92], [1.74, 6.85, 27.9], [1.58, 4.27, 27.9], [4.21, 8.5, 27.82]], "relaxed_positions_A": [[3.91, 5.02, 6.51], [4.21, 5.91, 7.73], [3.92, 7.58, 7.67], [0.82, 5.94, 8.27], [1.11, 2.04, 8.59], [4.56, 1.63, 8.48], [2.12, 0.86, 8.48], [3.64, 0.25, 8.72], [3.33, 5.47, 9.09], [1.57, 3.47, 8.93], [1.78, 5.12, 9.22], [3.79, 8.3, 10.26], [1.32, 5.32, 10.75], [3.99, 0.32, 11.8], [3.65, 1.9, 11.8], [0.57, 0.08, 12.23], [0.96, 4.87, 12.24], [4.38, 4.38, 12.33], [1.91, 3.65, 12.7], [3.44, 3.16, 12.8], [3.05, 7.95, 12.81], [1.17, 6.13, 13.22], [1.51, 7.71, 13.24], [3.78, 2.69, 14.3], [1.3, 8.24, 14.75], [3.99, 3.22, 15.81], [3.65, 4.8, 15.83], [0.57, 2.98, 16.24], [0.96, 7.77, 16.25], [4.38, 7.28, 16.35], [1.91, 6.55, 16.72], [3.44, 6.06, 16.81], [3.05, 2.39, 16.82], [1.17, 0.57, 17.23], [1.51, 2.15, 17.26], [3.78, 5.59, 18.32], [1.3, 2.69, 18.76], [3.99, 6.12, 19.82], [3.65, 7.7, 19.85], [0.57, 5.88, 20.26], [0.96, 2.21, 20.27], [4.38, 1.73, 20.36], [1.91, 0.99, 20.73], [3.44, 0.5, 20.83], [3.05, 5.29, 20.84], [1.17, 3.47, 21.25], [1.51, 5.05, 21.27], [3.76, 0.05, 22.34], [1.33, 5.56, 22.78], [4.11, 0.57, 23.83], [3.83, 2.15, 23.94], [0.71, 0.27, 24.11], [1.05, 5.07, 24.29], [4.46, 4.64, 24.42], [1.99, 3.83, 24.74], [3.55, 3.39, 24.95], [3.21, 8.1, 24.85], [1.33, 6.33, 25.25], [1.64, 7.92, 25.18], [1.25, 0.03, 26.71], [3.91, 13.48, 6.51], [4.21, 14.37, 7.73], [3.92, 16.04, 7.67], [0.82, 14.4, 8.27], [1.11, 10.5, 8.59], [4.56, 10.09, 8.48], [2.12, 9.31, 8.48], [3.64, 8.71, 8.72], [3.33, 13.92, 9.09], [1.57, 11.93, 8.93], [1.78, 13.58, 9.22], [3.79, 16.76, 10.26], [1.32, 13.77, 10.75], [3.99, 8.78, 11.8], [3.65, 10.36, 11.8], [0.57, 8.53, 12.23], [0.96, 13.33, 12.24], [4.38, 12.84, 12.33], [1.91, 12.1, 12.7], [3.44, 11.62, 12.8], [3.05, 16.41, 12.81], [1.17, 14.59, 13.22], [1.51, 16.17, 13.24], [3.78, 11.14, 14.3], [1.3, 16.7, 14.75], [3.99, 11.68, 15.81], [3.65, 13.25, 15.83], [0.57, 11.44, 16.24], [0.96, 16.23, 16.25], [4.38, 15.74, 16.35], [1.91, 15.0, 16.72], [3.44, 14.52, 16.81], [3.05, 10.85, 16.82], [1.17, 9.03, 17.23], [1.51, 10.61, 17.26], [3.78, 14.05, 18.32], [1.3, 11.14, 18.76], [3.99, 14.58, 19.82], [3.65, 16.16, 19.85], [0.57, 14.34, 20.26], [0.96, 10.67, 20.27], [4.38, 10.18, 20.36], [1.91, 9.45, 20.73], [3.44, 8.96, 20.83], [3.05, 13.75, 20.84], [1.17, 11.93, 21.24], [1.51, 13.5, 21.28], [3.77, 8.54, 22.34], [1.33, 13.97, 22.81], [4.12, 9.0, 23.85], [3.84, 10.56, 24.11], [0.73, 8.65, 24.06], [1.1, 13.5, 24.34], [4.54, 13.01, 24.55], [2.08, 12.32, 24.85], [3.61, 11.8, 25.18], [3.19, 16.7, 24.9], [1.35, 14.84, 25.21], [1.62, 16.43, 25.22], [1.28, 8.47, 26.66], [2.16, 2.86, 37.97], [0.13, 1.3, 38.01], [0.13, 15.69, 38.01], [2.58, 0.04, 38.31], [4.24, 0.04, 35.99], [1.65, 1.37, 36.01], [1.65, 15.61, 36.01], [4.12, 2.86, 36.07], [2.26, 2.86, 33.99], [0.09, 1.4, 33.98], [0.09, 15.58, 33.98], [2.56, 0.04, 33.91], [4.38, 0.05, 31.87], [1.59, 1.44, 31.86], [1.58, 15.49, 31.92], [4.05, 2.81, 31.96], [2.4, 2.82, 29.83], [0.08, 1.54, 29.8], [0.11, 15.51, 29.87], [2.58, 16.9, 29.81], [4.47, 0.03, 27.89], [1.63, 1.7, 27.81], [1.56, 15.19, 27.87], [4.04, 3.0, 27.52], [2.16, 14.13, 37.97], [0.13, 12.58, 38.01], [0.13, 10.05, 38.01], [2.58, 11.32, 38.31], [4.24, 11.31, 35.99], [1.65, 12.65, 36.01], [1.65, 9.98, 36.01], [4.12, 14.13, 36.07], [2.26, 14.13, 33.99], [0.09, 12.68, 33.98], [0.09, 9.95, 33.98], [2.56, 11.31, 33.91], [4.41, 11.32, 31.92], [1.54, 12.78, 31.89], [1.55, 9.91, 31.92], [4.04, 14.16, 31.95], [2.28, 14.07, 29.89], [-0.05, 12.83, 29.87], [0.18, 10.32, 29.68], [2.66, 11.34, 29.87], [4.09, 11.35, 27.44], [1.43, 12.63, 27.89], [1.86, 10.11, 27.72], [3.98, 14.08, 27.71], [2.16, 8.5, 37.97], [0.13, 6.94, 38.01], [0.13, 4.41, 38.01], [2.58, 5.68, 38.31], [4.24, 5.68, 35.99], [1.65, 7.01, 36.01], [1.65, 4.34, 36.01], [4.12, 8.49, 36.07], [2.26, 8.49, 33.99], [0.09, 7.04, 33.98], [0.09, 4.31, 33.98], [2.56, 5.67, 33.91], [4.5, 5.65, 31.95], [1.57, 7.26, 31.98], [1.54, 4.05, 31.89], [4.05, 8.55, 31.76], [1.94, 8.57, 29.87], [0.16, 6.85, 29.9], [0.0, 4.18, 29.87], [2.58, 5.66, 30.05], [4.22, 5.68, 27.94], [1.79, 6.88, 27.95], [1.55, 4.29, 27.95], [4.22, 8.5, 27.99]], "largest_force_eV_per_A": 0.035}, "notes_on_the_results": {"warnings": ["The slab of SiO₂ carries a field, by which its levels are put 0.46 eV higher at the interface than in its middle. The values are less sure for that.", "Alone, the slab of SiO₂ has states deep in its gap, as a face that isn't fully reconstructed does. Its bare levels, the dipole and the work may therefore be far from a real surface's, and so may the line-up where the crystals hardly bond.", "Alone, the slab of SiO₂ has rearranged, moving an atom of O by 2.7 Å. Its bare levels are that slab's, and the work is measured against it.", "The method joins the film to the table's slab again only where under 0.5 J/m² of work is left, so this joined cell is the search's own, and may not be the lowest. A lower one would have a higher work, and could have another line-up and dipole.", "The comparison with measurements had each search's own bare slabs and joined cell, so it doesn't test a work that is found this way."]}, "run_times": ["structure search with the learned potential PET-MAD and D3 (192 atoms): 472 s on 16 vCPUs (AMD EPYC).", "r²SCAN+rVV10 potentials and edges of a bulk crystal in our DFT code (12 atoms): 4 s on 16 vCPUs (AMD EPYC).", "HSE06 band edges of a bulk crystal in our DFT code (12 atoms): 8 s on 16 vCPUs (AMD EPYC).", "r²SCAN+rVV10 relaxation of a slab in our DFT code, 3 runs (72 to 192 atoms): 240 to 753 s each on 16 vCPUs (AMD EPYC, Intel Xeon).", "r²SCAN+rVV10 single point of a slab in our DFT code (192 atoms): 259 s on 60 vCPUs (AMD EPYC).", "r²SCAN+rVV10 single point of a slab in our DFT code, 2 runs (72 to 120 atoms): 137 to 199 s each on 16 vCPUs (Intel Xeon).", "r²SCAN+rVV10 single point of the table's slab in our DFT code (120 atoms): 117 s on 16 vCPUs (Intel Xeon).", "HSE06 band edges of SiO₂, at listed points and over the zone, in our DFT code (12 atoms): 13 s on 16 vCPUs (AMD EPYC)."]}